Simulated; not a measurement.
{"property": "nucleation of a metal on a surface: a small cluster, flat against heaped", "metal": "Ir", "atoms": 3, "substrate": "bare rutile TiO₂(110)", "series": ["Ir clusters on bare rutile TiO₂(110), by the number of atoms", "Clusters of 3 atoms on bare rutile TiO₂(110), by the metal", "Clusters of 3 Ir atoms, by the substrate"], "slab": "The slab was cut from the bulk crystal, with 3 trilayers, of which the lowest is held. Its back has split water, which stands in for the crystal below. Its cell has 126 atoms. Binding on this face swings with the number of layers. The slab's highest filled level lies in its lower half, about 0.3 eV inside the upper half's gap.", "method": "Plane-wave PAW DFT, with a dipole correction, a 2×2 k-mesh and 0.03 eV of Gaussian smearing, from which the energies are extrapolated to none. r²SCAN+rVV10 (cutoff 570 eV) chose the structures. PBEsol (510 eV) and rev-vdW-DF2 (510 eV) relaxed those again wherever they give a value, with no wider search. All are on r²SCAN+rVV10's lattice. In the DFT code each final energy had a search for lower electronic states with collinear spins, which doesn't try every magnetic order. There is no spin–orbit, zero-point or thermal term, and no vibrations were calculated. The free atom is in each method's lowest state, which needn't be the real atom's.", "search": "The learned potentials PET-MAD-S v1.6.0 and PET-OMat-S v1.0.0 (with D3) and a third one relaxed 370 random, grown and altered starts, and any that split or came within 4.3 Å of its periodic image was dropped. r²SCAN+rVV10 at 450 eV on a 1×1 k-mesh shifted off Γ began to relax 18 of their low structures, and went on with 8, of which 4 had the full settings. A potential also chose some of the relaxations' steps, but every structure here ends on DFT's own forces (at most 0.06 eV/Å, or 0.08 in the other relaxed methods).", "definitions": "A cluster is heaped if an atom sits on top of others, or stands over 1.2 Å above one and clearly further from the slab, so an upright one counts. Any other is called flat, and can be tilted, puckered or even three-dimensional. Either may be a saddle. One under which a bond of the slab has parted counts apart, as reacted. Reactions, alloying and defects weren't searched for. But for their difference, the energies are of the lower of flat and heaped, and a positive binding is a gain.", "known_errors": "This method missed our own marks against measurements. In r²SCAN+rVV10, dimers' binding on metals had a median error of 47% (0.09 eV; always guessing the measured median gives 34%), too strong in 6 of 14, with the right sign in 10 of 11 changes over 0.1 eV. Lone atoms' binding, nearly all on metals, had a median error of 26% (0.53 eV; always guessing the measured median gives 15%), too strong in 21 of 26, with the right sign in 48 of 62 changes over 0.1 eV. Whether the flat cluster of six is the lower gave the observed wetting in 50 of 59 pairs, and wrongly said 'wets' in 9 and 'does not wet' in 0, while guessing that metals alone are wetted gets 50. No nitride, silica or passivated face was among these. A search of twice the effort from another seed, on 25 random pairs of this sort, ended over 0.1 eV lower for 8 of 129 structures and as much higher for 1 (by at most 1.2 eV, or 11% of that one's binding against free atoms). It found 6 forms that the first hadn't, and missed 3. With a denser mesh (and a metal one layer thicker) or a wider sheet, the binding per atom of 12 clusters of four against free atoms moved by at most 0.09 eV (2%). Heaped less flat moved by at most 0.11 eV (10% of its mean size), but for one case whose new search missed the lowest heap, by 2.0 eV.", "energies_eV": {"heaped less flat, for the whole cluster (positive if flat is lower)": {"r²SCAN+rVV10": -0.03, "PBEsol": 0.19, "rev-vdW-DF2": -0.02}, "binding per atom, against lone adatoms": {"r²SCAN+rVV10": 1.78}, "binding of the last atom, against a lone adatom": {"r²SCAN+rVV10": 2.71}, "energy per atom over the bulk metal": {"r²SCAN+rVV10": 3.13, "PBEsol": 3.19, "rev-vdW-DF2": 3.1}, "binding per atom, against free atoms": {"r²SCAN+rVV10": 4.45, "PBEsol": 5.19, "rev-vdW-DF2": 4.61}}, "agreement_on_the_sign": {"heaped less flat, for the whole cluster (positive if flat is lower)": "too close to tell, as a value is within 0.05 eV of zero", "binding per atom, against lone adatoms": "all 3 methods agree"}, "structures_in_r²SCAN+rVV10": {"surface_cell_ang": [[10.97, 0.0], [3.31, 10.46]], "flat": {"shape": "planar", "raised_atoms": 0, "distances_between_neighbours_ang": [2.4, 2.5, 2.5], "each_atom's_nearest_in_the_slab_ang": ["O 2.04", "O 2.05", "O 2.08"], "heights_over_the_clean_slab's_highest_atom_but_H_ang": [0.96, 0.96, 0.61], "largest_move_of_a_slab_atom_but_H_ang": 0.55, "bader_charge_e": 0.55, "atoms'_Hirshfeld_moments_muB": [0.7, 0.7, -0.3], "moment_of_the_cell_muB": 1.0, "highest_filled_and_lowest_empty_level_on_the_mesh_from_the_vacuum_eV": [-5.47, -4.89], "binding_within_the_cluster_lifted_off_and_frozen_eV": 7.7, "binding_of_that_frozen_cluster_to_the_slab_eV": 5.61, "distance_to_its_periodic_image_ang": 8.8, "atoms_from_its_middle_ang": ["Ir -0.54 -1.29 0.12", "Ir 1.39 0.13 0.12", "Ir -0.85 1.16 -0.23"], "nearest_slab_atoms_ang": ["O 0.28 -2.90 -0.84", "O 2.67 -1.15 -0.84", "O -1.06 1.45 -2.29", "Ti 0.94 1.23 -2.08", "Ti -1.46 -0.53 -2.08", "O -3.22 2.02 -0.85", "O -0.96 3.69 -0.86", "O 2.93 1.20 -2.05", "O -2.03 -2.43 -2.06", "O 0.47 -0.64 -2.51", "Ti -2.25 3.09 -2.07", "Ti 1.61 -2.17 -2.18"]}, "heaped": {"shape": "planar", "raised_atoms": 1, "distances_between_neighbours_ang": [2.38, 2.38, 2.47], "each_atom's_nearest_in_the_slab_ang": ["O 2.08, O 2.22", "O 2.08, O 2.22", "Ti 3.97"], "heights_over_the_clean_slab's_highest_atom_but_H_ang": [0.55, 0.55, 2.56], "largest_move_of_a_slab_atom_but_H_ang": 0.41, "bader_charge_e": 0.47, "atoms'_Hirshfeld_moments_muB": [0.7, 0.6, 1.6], "moment_of_the_cell_muB": 3.0, "highest_filled_and_lowest_empty_level_on_the_mesh_from_the_vacuum_eV": [-5.41, -4.64], "binding_within_the_cluster_lifted_off_and_frozen_eV": 7.94, "binding_of_that_frozen_cluster_to_the_slab_eV": 5.41, "distance_to_its_periodic_image_ang": 9.7, "atoms_from_its_middle_ang": ["Ir -0.82 0.93 -0.67", "Ir 0.65 -1.06 -0.67", "Ir 0.17 0.13 1.34"], "nearest_slab_atoms_ang": ["O 0.51 -1.28 -2.73", "O -1.06 0.86 -2.73", "O 2.65 -1.83 -1.24", "O -0.94 3.08 -1.24", "Ti 0.98 0.72 -2.50", "O -3.27 1.50 -1.28", "O 0.45 -3.59 -1.28", "Ti -1.46 -1.07 -2.43", "Ti -2.29 2.47 -2.53", "Ti 1.66 -2.94 -2.53", "O 2.91 0.60 -2.40", "O 1.45 2.59 -2.39"]}}, "lone_adatom": {"binding_against_the_free_atom_eV": {"r²SCAN+rVV10": 2.67, "rev-vdW-DF2": 2.83}, "in_r²SCAN+rVV10": {"each_atom's_nearest_in_the_slab_ang": ["O 1.95"], "heights_over_the_clean_slab's_highest_atom_but_H_ang": [0.71], "largest_move_of_a_slab_atom_but_H_ang": 0.28, "bader_charge_e": 0.27, "atoms'_Hirshfeld_moments_muB": [0.9], "moment_of_the_cell_muB": 1.0, "highest_filled_and_lowest_empty_level_on_the_mesh_from_the_vacuum_eV": [-6.09, -4.84]}}, "free_atom's_unpaired_electrons": {"r²SCAN+rVV10": 3.0, "PBEsol": 3.0, "rev-vdW-DF2": 3.0, "HSE06+D3(BJ)": 3.0}, "bulk_metal_cohesive_energy_eV": {"r²SCAN+rVV10": 7.58, "PBEsol": 8.38, "rev-vdW-DF2": 7.71}, "clean_slab_in_r²SCAN+rVV10": {"band_edges_from_the_vacuum_on_a_2x2_mesh_through_Gamma_eV": [-7.53, -5.3]}, "other_runs": "Those of the lone adatom, the clean slab and the other references are in this pair's record of two atoms, and each smaller cluster's in its own.", "run_times": ["relaxations with a learned potential, and not DFT, 4 runs (129 atoms): 1 to 22 s each on one shared H100.", "search for a cluster's structures on the learned potential PET-MAD-S v1.6.0 (129 atoms): 925 s on 8 vCPUs (AMD EPYC).", "search for a cluster's structures on the learned potential PET-OMat-S v1.0.0 (129 atoms): 1,204 s on 8 vCPUs (AMD EPYC).", "r²SCAN+rVV10 points of a first look at a cluster, in the DFT code, 10 runs (129 atoms): 189 to 745 s each on 8 vCPUs (AMD EPYC, Intel Xeon).", "r²SCAN+rVV10 points of a first look at a cluster (first steps chosen on PET-MAD-S v1.6.0, corrected to them), in the DFT code, 4 runs (129 atoms): 287 to 431 s each on 8 vCPUs (AMD EPYC, Intel Xeon).", "r²SCAN+rVV10 points of a first look at a cluster (first steps chosen on PET-OMat-S v1.0.0, corrected to them), in the DFT code, 4 runs (129 atoms): 224 to 555 s each on 8 vCPUs (AMD EPYC, Intel Xeon).", "r²SCAN+rVV10 points that relax a cluster (first steps chosen on PET-OMat-S v1.0.0, corrected to them), in the DFT code, 3 runs (129 atoms): 201 to 1,547 s each on 8 vCPUs (AMD EPYC, Intel Xeon).", "r²SCAN+rVV10 points that relax a cluster (first steps chosen on PET-MAD-S v1.6.0, corrected to them), in the DFT code, 2 runs (129 atoms): 600 to 1,704 s each on 8 vCPUs (Intel Xeon).", "r²SCAN+rVV10 points that relax a cluster, in the DFT code, 3 runs (129 atoms): 495 to 1,094 s each on 8 vCPUs (Intel Xeon).", "r²SCAN+rVV10 points that relax a cluster, with the search for lower states (first steps chosen on PET-OMat-S v1.0.0, corrected to them), in the DFT code, 2 runs (129 atoms): 1,286 to 1,483 s each on 16 vCPUs (AMD EPYC, Intel Xeon).", "r²SCAN+rVV10 points that relax a cluster, with the search for lower states, in the DFT code (129 atoms): 626 s on 16 vCPUs (AMD EPYC).", "r²SCAN+rVV10 points that relax a cluster, with the search for lower states (first steps chosen on PET-MAD-S v1.6.0, corrected to them), in the DFT code (129 atoms): 803 s on 16 vCPUs (AMD EPYC).", "PBEsol points that relax a cluster, with the search for lower states (first steps chosen on PET-OMat-S v1.0.0, corrected to them), in the DFT code (129 atoms): 598 s on 16 vCPUs (AMD EPYC).", "rev-vdW-DF2 points that relax a cluster, with the search for lower states (first steps chosen on PET-OMat-S v1.0.0, corrected to them), in the DFT code (129 atoms): 415 s on 16 vCPUs (AMD EPYC).", "r²SCAN+rVV10 single points of a cluster lifted off its slab, with the search for lower states, in the DFT code, 2 runs (3 atoms): 418 to 626 s each on 8 vCPUs (Intel Xeon).", "PBEsol points that relax a cluster, with the search for lower states (first steps chosen on PET-MAD-S v1.6.0, corrected to them), in the DFT code (129 atoms): 607 s on 16 vCPUs (AMD EPYC).", "rev-vdW-DF2 points that relax a cluster, with the search for lower states (first steps chosen on PET-MAD-S v1.6.0, corrected to them), in the DFT code (129 atoms): 672 s on 16 vCPUs (AMD EPYC)."]}